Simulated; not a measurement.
{"material": "Pm-3m MgAg(110) on C2/c Nb₂O₅(001)", "family": "metals on semiconductors and insulators", "design": {"substrate": "Nb2O5", "film": "MgAg", "fit": 1}, "method": "One abrupt interface between two stoichiometric slabs in vacuum, at 0 K, with the film strained to the substrate. Indices are on the axes of each space group's standard setting. Each crystal was relaxed beforehand in r²SCAN+rVV10 in VASP. The learned potential PET-MAD ranked its faces and endings, and with D3 chose the arrangement, and but for magnetic metals and some other magnets set the film's thinning and inner displacements and each slab's far face, which DFT holds as they are. r²SCAN+rVV10 in our DFT code (PAW, 480 eV, dipole correction) relaxed up to 6 Å on each side of the interface, and the same atoms of each slab alone, for up to three pairs of endings. The values are those of the pair with the highest work of separation less the cost of its two cuts, which is the potential's less what the bare slabs gain in DFT. Band edges are those of the unstrained bulk crystals in HSE06, plus any spin–orbit shift from r²SCAN in VASP, lined up by the atoms' potentials in each slab's middle, and followed to the interface along any field there.", "check_against_measurements": {"summary": "The barriers were compared with published measurements on 249 pairs, whatever face was measured and with a pair's two barriers related by its measured gap, and were 0.45 eV off for electrons and 0.53 for holes (root mean square), with the largest misses on wide gaps. Their differences between two substrates under one metal beat predicting none, though for electrons only narrowly without the gaps of over 5 eV, but those between two metals on one substrate didn't: they were 0.44 eV off against 0.38, though 70% of those measured at 0.2 eV or more had the right sign. The works were compared with those of 62 pairs, mostly from liquid drops on ceramics or glass and then raised by 28% (the median by which the solid metals' calculated surface energies exceed their liquids' measured surface tensions), and were 0.76 J/m² too high on average, most of all on nitrides, SiC and diamond, and their differences were worse than predicting none (1.04 against 0.54 J/m²). The dipole is unchecked. Where two metals' barriers were calculated to differ by 0.65 eV or more, the measured difference was typically a third of that, so a ranking of metals is the calculation's, and may not hold in real contacts. The 25 electron barriers that were calculated at 0.6 eV or less, with 1.5 eV or more for holes, were 0.5 eV too low on average. About a fifth of the library was added after this comparison: most of its magnets, ordered alloys and semimetals, every crystal of over 24 atoms, and those with Pr, Nd or a noble gas. Eleven electron barriers with those metals, seven of them Cr's, were then 0.77 eV off, or 0.43 without Cr on BN, which was 2.2 eV too low. Three more were stopped unfinished.", "properties": {"electron barrier": {"bar": "missed, with an error in a change of substrate of 0.63 eV, against a bar of 0.40 and 1.31 for predicting no change", "least_change_taken_as_resolved": "0.65 eV"}, "hole barrier": {"bar": "missed, with an error in a change of substrate of 0.80 eV, against a bar of 0.40 and 1.71 for predicting no change", "least_change_taken_as_resolved": "0.8 eV"}}, "failed": {"a barrier's change between two metals on one substrate": "an error of 0.44 eV, against a bar of 0.40 and 0.38 for predicting no change", "work of separation": "an error in a change of 1.04 J/m², against a bar of 0.45 and 0.54 for predicting no change"}}, "known_limit": "Against measurements of liquid metals on crystals with a gap, this method's works of separation did worse than predicting no change. They are those of ideal, clean faces, and can be many times the measured ones, above all on diamond, SiC and nitrides. Our DFT code often warns that a k-mesh, which is shifted off Γ, lacks the crystal's symmetry. For 107 bulk crystals with that warning, the HSE06 gaps were within 0.1 eV of VASP's. Its effect on the slabs is untested.", "warnings": ["Nothing tests how far the two crystals would react in time, or whether this interface could be grown. Other faces, endings or oxygen contents can give very different values."], "caution": "Some of these results are doubtful; see the notes after them.", "substrate": {"formula": "Nb2O5", "space_group": "C2/c", "lattice_lengths_A": [12.77, 4.868, 5.545], "face": "(001)", "cells_in_the_ending": 1, "outer_planes_before_relaxing": "O, O at 0.9 Å, Nb₂O at 1.5 Å, O at 2.2 Å", "on_the_relaxed_bare_face": "each element's outermost atom lies at a depth of 0.0 Å for O and 1.4 Å for Nb", "hse06_gap_eV": 4.11, "r2scan_rvv10_gap_without_spin_orbit_coupling_eV": 3.09, "spin_orbit_coupling_included": true, "bare_ionisation_energy_eV": 8.95, "bare_electron_affinity_eV": 4.84}, "film": {"formula": "MgAg", "space_group": "Pm-3m", "lattice_lengths_A": [3.286, 3.286, 3.286], "face": "(110)", "cells_in_the_ending": 1, "outer_planes_before_relaxing": "MgAg, MgAg at 2.3 Å", "on_the_relaxed_bare_face": "each element's outermost atom lies at a depth of 0.0 Å for Mg and 0.3 Å for Ag", "note": "The lattice lengths are the unstrained crystal's, and the bare levels the strained film's.", "bare_work_function_eV": 4.1}, "fit": "4 cells of MgAg(110) on 2 of Nb₂O₅(001), with [001] along [1-10], in 62.2 Å² and 138 atoms; the film is strained by +4.0% and −2.1% in the plane and −1.5% along its normal", "values": {"electron_barrier_eV": 0.26, "hole_barrier_eV": 3.84, "work_of_separation_J_per_m2": 1.04, "shortest_distance_across_A": 1.93, "interface_dipole_eV": -1.0}, "standard_errors": {"electron_barrier_eV": 0.2, "hole_barrier_eV": 0.2, "interface_dipole_eV": 0.2}, "definitions": {"electron_barrier_eV": "The substrate's conduction edge less the Fermi level.", "hole_barrier_eV": "The Fermi level less the substrate's valence edge.", "work_of_separation_J_per_m2": "The energy to part the interface into two relaxed slabs, with the film still strained.", "shortest_distance_across_A": "The shortest distance between an atom of the substrate and one of the film.", "interface_dipole_eV": "How far joining raises the film's levels against the substrate's, from where a common vacuum level puts them.", "standard_errors": "Rough allowances for tied endings, a field in a slab, charge in r²SCAN's bands or a semimetal's gap on the k-mesh. They aren't statistical, and leave out the method's own error."}, "search": ["the learned potential PET-MAD, with D3's dispersion, relaxed 32 placings, and has a work of separation of 1.40 J/m² for this one", "Nb₂O₅ ends, before relaxing and in one cell of its face, in O, O at 0.9 Å, Nb₂O at 1.5 Å, O at 2.2 Å", "MgAg ends, before relaxing and in one cell of its face, in MgAg, MgAg at 2.3 Å"], "other_endings": [], "bonding": "shortest distance across 1.93 Å (Mg–O, the film's atom first); contacts within 1.17 times their covalent radii and 0.7 Å of both atoms' shortest: Mg–O 8.0 per nm² at 1.93–2.12 Å, Ag–Nb 3.2 per nm² at 3.14–3.23 Å", "structure": {"cell_A": [[2.434, 6.385, 0.0], [-7.302, 6.385, 0.0], [0.0, 0.0, 43.2]], "symbols": "O O Nb O Nb O O O O Nb O Nb O O O O Nb O Nb O O O O Nb O Nb O O O O Nb O Nb O O O O Nb O Nb O O O O Nb O Nb O O O O Nb O Nb O O O O Nb O Nb O O O O Nb O Nb O O O O Nb O Nb O O O O Nb O Nb O O O O Nb O Nb O O O O Nb O Nb O O Mg Ag Mg Ag Mg Ag Mg Ag Mg Ag Mg Ag Mg Ag Mg Ag Mg Ag Mg Ag Mg Ag Mg Ag Mg Ag Mg Ag Mg Ag Mg Ag Mg Ag Mg Ag Mg Ag Mg Ag", "substrate_atoms": 98, "positions_from_the_learned_potential_A": [[-2.63, 6.71, 6.69], [-5.02, 7.81, 7.64], [-3.57, 6.46, 8.09], [0.84, 4.54, 7.85], [-6.08, 9.13, 8.44], [-0.36, 1.91, 8.99], [-2.13, 5.8, 9.4], [-5.17, 9.39, 9.94], [-4.55, 6.79, 10.35], [-1.18, 5.74, 10.96], [-0.5, 3.96, 10.93], [-3.62, 8.52, 11.02], [0.35, 1.17, 11.65], [-5.15, 11.44, 12.16], [-4.59, 8.55, 12.52], [-0.35, 6.04, 13.03], [1.18, 5.02, 13.68], [0.49, 3.24, 13.68], [-6.13, 7.84, 13.69], [-2.79, 6.82, 14.34], [-4.59, 10.7, 14.85], [-5.14, 7.83, 15.2], [0.35, 5.32, 15.71], [-1.18, 4.3, 16.36], [-0.49, 2.52, 16.36], [-3.61, 7.12, 16.37], [-2.08, 6.1, 17.01], [-5.14, 9.98, 17.52], [-4.59, 7.11, 17.88], [-0.35, 4.6, 18.39], [1.18, 3.58, 19.03], [0.49, 1.8, 19.04], [-6.13, 6.4, 19.04], [-5.22, 11.77, 19.69], [-4.6, 9.27, 20.27], [-5.13, 6.41, 20.6], [0.35, 3.87, 21.11], [-3.6, 9.33, 21.74], [-2.89, 7.51, 21.79], [1.23, 5.72, 21.66], [-4.48, 11.13, 22.43], [-4.99, 8.59, 23.08], [0.29, 5.67, 23.28], [-0.35, 3.16, 23.72], [-6.06, 8.96, 24.46], [-6.65, 7.04, 24.53], [-1.22, 5.01, 24.31], [-4.93, 10.44, 25.11], [-0.31, 4.75, 25.9], [-0.2, 0.32, 6.69], [-0.16, 7.81, 7.64], [1.3, 6.46, 8.09], [-4.03, 4.54, 7.85], [-1.21, 9.13, 8.44], [-2.79, 8.3, 8.99], [-4.56, 12.18, 9.4], [-2.74, 3.0, 9.94], [0.32, 6.79, 10.35], [-6.05, 5.74, 10.96], [-2.93, 10.35, 10.93], [-1.18, 2.14, 11.02], [-2.08, 7.55, 11.65], [-2.71, 5.05, 12.16], [-2.16, 2.17, 12.52], [-5.22, 6.04, 13.03], [-3.69, 5.02, 13.68], [-1.95, 9.63, 13.68], [-1.26, 7.84, 13.69], [-0.35, 0.44, 14.34], [-2.16, 4.31, 14.85], [-0.28, 7.83, 15.2], [-4.52, 5.32, 15.71], [-3.61, 10.69, 16.36], [-2.92, 8.91, 16.36], [1.26, 7.12, 16.37], [-6.95, 6.1, 17.01], [-2.71, 3.59, 17.52], [0.28, 7.11, 17.88], [-5.22, 4.6, 18.39], [-3.69, 3.58, 19.03], [-1.95, 8.19, 19.04], [-1.26, 6.4, 19.04], [-2.79, 5.38, 19.69], [-2.16, 2.86, 20.2], [-0.3, 6.38, 20.61], [-2.08, 10.29, 21.11], [-1.19, 2.86, 21.7], [-0.47, 1.07, 21.74], [-3.57, 5.77, 21.62], [-2.1, 4.64, 22.43], [-0.26, 8.44, 22.91], [-4.49, 5.78, 23.26], [-2.72, 9.67, 23.8], [-1.3, 8.66, 24.35], [-1.85, 6.78, 24.62], [-6.03, 5.32, 24.28], [-2.57, 3.58, 25.16], [-5.2, 5.33, 26.01], [-5.02, 7.35, 36.51], [-3.49, 4.96, 36.27], [-2.88, 6.55, 34.12], [-5.62, 5.76, 34.18], [-5.01, 7.35, 31.89], [-3.49, 4.96, 31.89], [-2.88, 6.58, 29.69], [-5.67, 5.75, 29.56], [-5.05, 7.13, 27.05], [-3.46, 4.99, 27.67], [-3.8, 10.55, 36.51], [-2.28, 8.15, 36.27], [-1.67, 9.75, 34.12], [-4.4, 8.95, 34.18], [-3.8, 10.55, 31.89], [-2.27, 8.15, 31.89], [-1.71, 9.74, 29.68], [-4.4, 8.96, 29.44], [-3.98, 10.42, 26.97], [-2.28, 8.18, 27.48], [-1.97, 2.57, 36.51], [1.98, 6.56, 36.27], [0.16, 1.77, 34.12], [-0.14, 7.35, 34.18], [-1.97, 2.56, 31.89], [1.99, 6.55, 31.89], [0.19, 1.77, 29.78], [-0.13, 7.43, 29.6], [-2.02, 2.76, 26.96], [-0.5, 0.45, 27.6], [-0.76, 5.76, 36.51], [0.76, 3.36, 36.27], [1.38, 4.96, 34.12], [-1.36, 4.16, 34.18], [-0.75, 5.76, 31.89], [0.77, 3.36, 31.89], [1.35, 4.94, 29.59], [-1.38, 4.08, 29.48], [-0.7, 5.91, 27.39], [0.73, 3.01, 27.49]], "relaxed_positions_A": [[-2.63, 6.71, 6.69], [-5.02, 7.81, 7.64], [-3.57, 6.46, 8.09], [0.84, 4.54, 7.85], [-6.08, 9.13, 8.44], [-0.36, 1.91, 8.99], [-2.13, 5.8, 9.4], [-5.17, 9.39, 9.94], [-4.55, 6.79, 10.35], [-1.18, 5.74, 10.96], [-0.5, 3.96, 10.93], [-3.62, 8.52, 11.02], [0.35, 1.17, 11.65], [-5.15, 11.44, 12.16], [-4.59, 8.55, 12.52], [-0.35, 6.04, 13.03], [1.18, 5.02, 13.68], [0.49, 3.24, 13.68], [-6.13, 7.84, 13.69], [-2.79, 6.82, 14.34], [-4.59, 10.7, 14.85], [-5.14, 7.83, 15.2], [0.35, 5.32, 15.71], [-1.18, 4.3, 16.36], [-0.49, 2.52, 16.36], [-3.61, 7.12, 16.37], [-2.08, 6.1, 17.01], [-5.14, 9.98, 17.52], [-4.59, 7.11, 17.88], [-0.35, 4.6, 18.39], [1.18, 3.58, 19.03], [0.49, 1.8, 19.04], [-6.13, 6.4, 19.04], [-5.22, 11.77, 19.69], [-4.61, 9.27, 20.25], [-5.12, 6.41, 20.56], [0.34, 3.88, 21.08], [-3.6, 9.31, 21.73], [-2.87, 7.51, 21.74], [1.24, 5.68, 21.69], [-4.49, 11.12, 22.41], [-4.98, 8.56, 23.04], [0.28, 5.68, 23.25], [-0.32, 3.19, 23.69], [-6.04, 8.94, 24.44], [-6.67, 7.04, 24.51], [-1.26, 4.99, 24.34], [-4.95, 10.42, 25.12], [-0.29, 4.85, 25.87], [-0.2, 0.32, 6.69], [-0.16, 7.81, 7.64], [1.3, 6.46, 8.09], [-4.03, 4.54, 7.85], [-1.21, 9.13, 8.44], [-2.79, 8.3, 8.99], [-4.56, 12.18, 9.4], [-2.74, 3.0, 9.94], [0.32, 6.79, 10.35], [-6.05, 5.74, 10.96], [-2.93, 10.35, 10.93], [-1.18, 2.14, 11.02], [-2.08, 7.55, 11.65], [-2.71, 5.05, 12.16], [-2.16, 2.17, 12.52], [-5.22, 6.04, 13.03], [-3.69, 5.02, 13.68], [-1.95, 9.63, 13.68], [-1.26, 7.84, 13.69], [-0.35, 0.44, 14.34], [-2.16, 4.31, 14.85], [-0.28, 7.83, 15.2], [-4.52, 5.32, 15.71], [-3.61, 10.69, 16.36], [-2.92, 8.91, 16.36], [1.26, 7.12, 16.37], [-6.95, 6.1, 17.01], [-2.71, 3.59, 17.52], [0.28, 7.11, 17.88], [-5.22, 4.6, 18.39], [-3.69, 3.58, 19.03], [-1.95, 8.19, 19.04], [-1.26, 6.4, 19.04], [-2.79, 5.38, 19.69], [-2.18, 2.86, 20.2], [-0.29, 6.4, 20.57], [-2.08, 10.3, 21.08], [-1.19, 2.83, 21.71], [-0.47, 1.06, 21.7], [-3.55, 5.74, 21.64], [-2.1, 4.64, 22.38], [-0.18, 8.44, 22.96], [-4.5, 5.78, 23.26], [-2.72, 9.66, 23.79], [-1.32, 8.63, 24.36], [-1.9, 6.76, 24.55], [-6.04, 5.31, 24.3], [-2.58, 3.63, 25.14], [-5.25, 5.37, 26.03], [-4.99, 7.35, 36.58], [-3.46, 4.95, 36.35], [-2.85, 6.55, 34.19], [-5.59, 5.75, 34.26], [-4.98, 7.35, 31.97], [-3.46, 4.95, 31.97], [-2.84, 6.58, 29.72], [-5.63, 5.76, 29.6], [-4.99, 7.14, 27.05], [-3.44, 4.95, 27.69], [-3.77, 10.54, 36.58], [-2.25, 8.15, 36.35], [-1.64, 9.74, 34.19], [-4.37, 8.94, 34.26], [-3.76, 10.54, 31.97], [-2.24, 8.14, 31.97], [-1.68, 9.71, 29.73], [-4.36, 8.93, 29.48], [-3.99, 10.42, 27.0], [-2.28, 8.21, 27.42], [-1.94, 2.56, 36.58], [2.01, 6.55, 36.35], [0.19, 1.76, 34.19], [-0.11, 7.35, 34.26], [-1.94, 2.56, 31.97], [2.02, 6.55, 31.97], [0.22, 1.77, 29.83], [-0.08, 7.4, 29.69], [-2.06, 2.71, 26.96], [-0.47, 0.44, 27.63], [-0.73, 5.75, 36.58], [0.8, 3.36, 36.35], [1.41, 4.95, 34.19], [-1.33, 4.15, 34.26], [-0.72, 5.75, 31.97], [0.8, 3.36, 31.97], [1.39, 4.92, 29.63], [-1.36, 4.08, 29.52], [-0.68, 5.94, 27.42], [0.7, 3.02, 27.5]], "largest_force_eV_per_A": 0.033}, "notes_on_the_results": {"warnings": ["The Fermi level has reached r²SCAN's own conduction band, whose carriers hold it back, so the barriers are less sure. The edges are read just behind the relaxed atoms."]}, "run_times": ["structure search with the learned potential PET-MAD and D3 (138 atoms): 301 s on 16 vCPUs (AMD EPYC).", "r²SCAN+rVV10 potentials and edges of a bulk crystal in our DFT code (14 atoms): 8 s on 16 vCPUs (Intel Xeon).", "HSE06 band edges of a bulk crystal in our DFT code (14 atoms): 19 s on 16 vCPUs (Intel Xeon).", "r²SCAN+rVV10 relaxation of a slab in our DFT code, 3 runs (40 to 138 atoms): 52 to 737 s each on 16 vCPUs (AMD EPYC, Intel Xeon).", "r²SCAN+rVV10 single point of a slab in our DFT code, 3 runs (40 to 138 atoms): 52 to 351 s each on 16 vCPUs (AMD EPYC, Intel Xeon)."]}